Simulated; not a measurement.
{"series": "Reactions of MoO2Br2 in the gas: [3+2] addition at Mo–O", "what_changes": "the other molecule", "about": "These values are gathered from the members' own records, and the series may have further members that aren't given here. A pair of members is compared in the methods that have both. The methods disagree on it if two put it in opposite orders, each by more than any stated margin, and it's otherwise too close to tell if one is within that margin. Signs are counted likewise. A percentage is null where the mean size is within the margin. Agreement between methods doesn't show that they're right.", "quantities": [{"quantity": "the reaction's enthalpy at 298 K, in kJ/mol", "methods_and_checks": ["Single points in def2-TZVPD in PySCF, on ωB97X-D3(BJ) structures (or in a few cases ωB97X-V's) that the learned potential OrbMol-v2 proposed, with harmonic thermal terms. Each is one reaction of free molecules in the gas, which was listed by rule, and the pair may react faster in another way. Against measurements on small molecules, ωB97M-V missed three of our five marks. Its reaction enthalpies are off by 7 kJ/mol on average (8%) in 27 cases with no transition metal, which passed, and by 20 (24%) in 14 with one, which missed. Its 16 rates of abstraction are off threefold on average, which passed. Its 12 other rates are off twentyfold, and their changes between like cases by 106%, which missed. The worst are its only two of transition metals: Ti(NMe2)4 with NH3 is ten million times too slow, for no known reason, and Fe(CO)4 with H2, which changes spin, 20,000 times too fast. Its 20 activation energies are off by 7 kJ/mol (42%), which missed. In that order CCSD(T), which lacks that Ti case, is off by 6%, 16%, elevenfold, eightfold and 21%. Four more cases have no calculated rate. Nearly all the rates are of silanes and germanes, and none is of Mo, W, Ru, Rh or Ir, nor of an exchange between centres, a silylation, an addition to an oxo or a transfer of O."], "members": [{"member": "MoO2Br2 + CH3OH → Mo(OHCH2O)(OH)Br2 (Mo(OHCH2O)(OH)Br2 as a triplet)", "note": "Its own record has doubts.", "ωB97M-V": -9.1, "PW6B95-D3(BJ)": 16.8, "PBE0-D3(BJ)": 10.5, "r²SCAN-D4": 54.0}, {"member": "MoO2Br2 + CH4 → Mo(CH3O)(OH)Br2 (Mo(CH3O)(OH)Br2 as a triplet)", "note": "Its own record has doubts.", "ωB97M-V": 81.8, "PW6B95-D3(BJ)": 102.0, "PBE0-D3(BJ)": 95.5, "r²SCAN-D4": 146.0}, {"member": "MoO2Br2 + GeH4 → Mo(GeH3O)(OH)Br2 (Mo(GeH3O)(OH)Br2 as a triplet)", "note": "Its own record has doubts.", "ωB97M-V": -47.2, "PW6B95-D3(BJ)": -26.2, "PBE0-D3(BJ)": -27.5, "r²SCAN-D4": 18.9}, {"member": "MoO2Br2 + H2 → Mo(OH)2Br2 (Mo(OH)2Br2 as a triplet)", "note": "Its own record has doubts.", "ωB97M-V": -16.2, "PW6B95-D3(BJ)": 8.1, "PBE0-D3(BJ)": -1.5, "r²SCAN-D4": 51.2}, {"member": "MoO2Br2 + HCHO → Mo(HCOO)(OH)Br2 (Mo(HCOO)(OH)Br2 as a triplet)", "note": "Its own record has doubts.", "ωB97M-V": -71.5, "PW6B95-D3(BJ)": -52.1, "PBE0-D3(BJ)": -58.4, "r²SCAN-D4": -20.2}, {"member": "MoO2Br2 + NH3 → Mo(NH2O)(OH)Br2 (Mo(NH2O)(OH)Br2 as a triplet)", "note": "Its own record has doubts.", "ωB97M-V": 157.8, "PW6B95-D3(BJ)": 178.9, "PBE0-D3(BJ)": 169.7, "r²SCAN-D4": 217.3}, {"member": "MoO2Br2 + Si2H6 → Mo(SiH3O)2Br2 (Mo(SiH3O)2Br2 as a triplet)", "ωB97M-V": -202.9, "PW6B95-D3(BJ)": -177.3, "PBE0-D3(BJ)": -163.2, "r²SCAN-D4": -126.0}, {"member": "MoO2Br2 + SiH4 → Mo(SiH3O)(OH)Br2 (Mo(SiH3O)(OH)Br2 as a triplet)", "note": "Its own record has doubts.", "ωB97M-V": -100.4, "PW6B95-D3(BJ)": -79.0, "PBE0-D3(BJ)": -79.9, "r²SCAN-D4": -34.3}], "agreement": {"margin": 4.0, "all methods": {"on_each_member's_sign": {"agree": 5, "disagree": 3}, "on_each_pair's_order": {"agree": 27, "disagree": 0, "too_close_to_tell": 1}}, "PW6B95-D3(BJ) against ωB97M-V": {"on_each_member's_sign": {"agree": 6, "disagree": 2}, "on_each_pair's_order": {"agree": 28, "disagree": 0}, "mean_difference": 22.4, "mean_absolute_difference_as_percent_of_the_mean_size": 26.0, "mean_absolute_difference_in_changes_between_members_as_percent_of_their_mean_size": 2.3}, "PBE0-D3(BJ) against ωB97M-V": {"on_each_member's_sign": {"agree": 6, "disagree": 1, "too_close_to_tell": 1}, "on_each_pair's_order": {"agree": 28, "disagree": 0}, "mean_difference": 19.1, "mean_absolute_difference_as_percent_of_the_mean_size": 22.3, "mean_absolute_difference_in_changes_between_members_as_percent_of_their_mean_size": 7.0}, "r²SCAN-D4 against ωB97M-V": {"on_each_member's_sign": {"agree": 5, "disagree": 3}, "on_each_pair's_order": {"agree": 27, "disagree": 0, "too_close_to_tell": 1}, "mean_difference": 64.3, "mean_absolute_difference_as_percent_of_the_mean_size": 74.9, "mean_absolute_difference_in_changes_between_members_as_percent_of_their_mean_size": 6.3}}}, {"quantity": "the enthalpy of the fastest path's highest saddle over the free reactants at 298 K, in kJ/mol", "methods_and_checks": ["Single points in def2-TZVPD in PySCF, on ωB97X-D3(BJ) structures (or in a few cases ωB97X-V's) that the learned potential OrbMol-v2 proposed, with harmonic thermal terms. Each is one reaction of free molecules in the gas, which was listed by rule, and the pair may react faster in another way. Against measurements on small molecules, ωB97M-V missed three of our five marks. Its reaction enthalpies are off by 7 kJ/mol on average (8%) in 27 cases with no transition metal, which passed, and by 20 (24%) in 14 with one, which missed. Its 16 rates of abstraction are off threefold on average, which passed. Its 12 other rates are off twentyfold, and their changes between like cases by 106%, which missed. The worst are its only two of transition metals: Ti(NMe2)4 with NH3 is ten million times too slow, for no known reason, and Fe(CO)4 with H2, which changes spin, 20,000 times too fast. Its 20 activation energies are off by 7 kJ/mol (42%), which missed. In that order CCSD(T), which lacks that Ti case, is off by 6%, 16%, elevenfold, eightfold and 21%. Four more cases have no calculated rate. Nearly all the rates are of silanes and germanes, and none is of Mo, W, Ru, Rh or Ir, nor of an exchange between centres, a silylation, an addition to an oxo or a transfer of O."], "members": [{"member": "MoO2Br2 + HCHO → Mo(HCOO)(OH)Br2 (Mo(HCOO)(OH)Br2 as a triplet)", "note": "Its own record has doubts.", "ωB97M-V": 207.4, "PW6B95-D3(BJ)": 189.0, "PBE0-D3(BJ)": 179.8, "r²SCAN-D4": 169.2}, {"member": "MoO2Br2 + NH3 → Mo(NH2O)(OH)Br2 (Mo(NH2O)(OH)Br2 as a triplet)", "note": "Its own record has doubts.", "ωB97M-V": 265.2, "PW6B95-D3(BJ)": 282.3, "PBE0-D3(BJ)": 266.8, "r²SCAN-D4": 309.3}], "agreement": {"margin": 4.0, "all methods": {"on_each_member's_sign": {"agree": 2, "disagree": 0}, "on_each_pair's_order": {"agree": 1, "disagree": 0}}, "PW6B95-D3(BJ) against ωB97M-V": {"on_each_member's_sign": {"agree": 2, "disagree": 0}, "on_each_pair's_order": {"agree": 1, "disagree": 0}, "mean_difference": -0.65, "mean_absolute_difference_as_percent_of_the_mean_size": 7.5, "mean_absolute_difference_in_changes_between_members_as_percent_of_their_mean_size": 61.4}, "PBE0-D3(BJ) against ωB97M-V": {"on_each_member's_sign": {"agree": 2, "disagree": 0}, "on_each_pair's_order": {"agree": 1, "disagree": 0}, "mean_difference": -13.0, "mean_absolute_difference_as_percent_of_the_mean_size": 6.2, "mean_absolute_difference_in_changes_between_members_as_percent_of_their_mean_size": 50.5}, "r²SCAN-D4 against ωB97M-V": {"on_each_member's_sign": {"agree": 2, "disagree": 0}, "on_each_pair's_order": {"agree": 1, "disagree": 0}, "mean_difference": 2.95, "mean_absolute_difference_as_percent_of_the_mean_size": 17.4, "mean_absolute_difference_in_changes_between_members_as_percent_of_their_mean_size": 142.4}}}]}